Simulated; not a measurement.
{"series": "N replaced by 3 F, on bare NbN(100)", "what_changes": "the coverage", "about": "These values are gathered from the members' own records, and the series may have further members that aren't given here. A pair of members is compared in the methods that have both. The methods disagree on it if two put it in opposite orders, each by more than any stated margin, and it's otherwise too close to tell if one is within that margin. Signs are counted likewise. A percentage is null where the mean size is within the margin. Agreement between methods doesn't show that they're right.", "quantities": [{"quantity": "the mean energy of N(surface) + 3 HF(g) → 3 F(surface) + NH₃(g), in eV", "methods_and_checks": ["r²SCAN+rVV10, on the lowest structures that a search on learned potentials and DFT's relaxations found. A mean or a change counts from the starting surface. RPBE and rev-vdW-DF2 are single points on the r²SCAN+rVV10 structures and lattice, and of those only rev-vdW-DF2 has dispersion. The cell keeps the untreated lattice, so a modified layer can be strained. Energies have no zero-point, thermal or spin–orbit terms, and none is a barrier. These values haven't been checked against measurements."], "members": [{"member": "1.3 per nm², or 1/8 for each (1×1) cell of the unreconstructed face", "note": "The added atoms lie on the surface, and break none of its back bonds.", "r²SCAN+rVV10": -4.3, "RPBE": -3.52, "rev-vdW-DF2": -3.47}, {"member": "2.6 per nm², or 1/4 for each (1×1) cell of the unreconstructed face", "note": "The added atoms lie on the surface, and break none of its back bonds. Its own record lists a doubt.", "r²SCAN+rVV10": -4.2, "RPBE": -3.36, "rev-vdW-DF2": -3.47}, {"member": "5.2 per nm², or 1/2 for each (1×1) cell of the unreconstructed face", "note": "Back bonds broken in the cell, besides those of the atoms that were exchanged: 6. Added atoms that lie beneath a neighbour: 0. Atoms other than H, N, O, S and halogens that lie over 1.2 Å from the starting places that they best match: 2 Nb (up to 3.0 Å; 2 lifted by over 1.5 Å, and at most 2.2). Its own record lists a doubt.", "r²SCAN+rVV10": -3.23, "RPBE": -2.5, "rev-vdW-DF2": -2.63}, {"member": "7.7 per nm², or 3/4 for each (1×1) cell of the unreconstructed face", "note": "Back bonds broken in the cell, besides those of the atoms that were exchanged: 10. Added atoms that lie beneath a neighbour: 8. Atoms other than H, N, O, S and halogens that lie over 1.2 Å from the starting places that they best match: 8 Nb (up to 4.1 Å; 8 lifted by over 1.5 Å, and at most 4.1). With so many moved, another matching of the atoms could give far fewer broken and new bonds. The added atoms have parted a group of 26 of its own atoms from the rest, so which atom came from where is unsure. Its own record lists a doubt.", "r²SCAN+rVV10": -3.27, "RPBE": -2.53, "rev-vdW-DF2": -2.56}, {"member": "10.3 per nm², or 1 for each (1×1) cell of the unreconstructed face", "note": "Back bonds broken in the cell, besides those of the atoms that were exchanged: 16. Added atoms that lie beneath a neighbour: 12. Atoms other than H, N, O, S and halogens that lie over 1.2 Å from the starting places that they best match: 8 Nb (up to 4.3 Å; 8 lifted by over 1.5 Å, and at most 4.3). With so many moved, another matching of the atoms could give far fewer broken and new bonds. New bonds among the surface's own atoms: 4 Nb–N. The added atoms have parted a group of 24 of its own atoms from the rest, so which atom came from where is unsure. Its own record lists a doubt.", "r²SCAN+rVV10": -2.84, "RPBE": -1.82, "rev-vdW-DF2": -2.12}], "agreement": {"margin": 0.03, "all methods": {"on_each_member's_sign": {"agree": 5, "disagree": 0}, "on_each_pair's_order": {"agree": 8, "disagree": 1, "too_close_to_tell": 1}}, "RPBE against r²SCAN+rVV10": {"on_each_member's_sign": {"agree": 5, "disagree": 0}, "on_each_pair's_order": {"agree": 9, "disagree": 0, "too_close_to_tell": 1}, "mean_difference": 0.822, "mean_absolute_difference_as_percent_of_the_mean_size": 23.0, "mean_absolute_difference_in_changes_between_members_as_percent_of_their_mean_size": 17.5}, "rev-vdW-DF2 against r²SCAN+rVV10": {"on_each_member's_sign": {"agree": 5, "disagree": 0}, "on_each_pair's_order": {"agree": 8, "disagree": 1, "too_close_to_tell": 1}, "mean_difference": 0.718, "mean_absolute_difference_as_percent_of_the_mean_size": 20.1, "mean_absolute_difference_in_changes_between_members_as_percent_of_their_mean_size": 12.3}}}, {"quantity": "the change of the work function, in eV", "methods_and_checks": [{"for": ["1.3 per nm², or 1/8 for each (1×1) cell of the unreconstructed face", "2.6 per nm², or 1/4 for each (1×1) cell of the unreconstructed face"], "about": "r²SCAN+rVV10, on the lowest structures that a search on learned potentials and DFT's relaxations found. A mean or a change counts from the starting surface. RPBE and rev-vdW-DF2 are single points on the r²SCAN+rVV10 structures and lattice, and of those only rev-vdW-DF2 has dispersion. The cell keeps the untreated lattice, so a modified layer can be strained. Energies have no zero-point, thermal or spin–orbit terms, and none is a barrier. These values haven't been checked against measurements."}, {"for": ["5.2 per nm², or 1/2 for each (1×1) cell of the unreconstructed face", "7.7 per nm², or 3/4 for each (1×1) cell of the unreconstructed face", "10.3 per nm², or 1 for each (1×1) cell of the unreconstructed face"], "about": "r²SCAN+rVV10, on the lowest structures that a search on learned potentials and DFT's relaxations found. A mean or a change counts from the starting surface. RPBE and rev-vdW-DF2 are single points on the r²SCAN+rVV10 structures and lattice, and of those only rev-vdW-DF2 has dispersion. The cell keeps the untreated lattice, so a modified layer can be strained. Energies have no zero-point, thermal or spin–orbit terms, and none is a barrier. These values haven't been checked against measurements. A rebuilt layer's shift of levels depends on the structure that its search ended in, which all the methods share. In 76 such layers a second search moved it by a mean 22% (0.24 eV) in r²SCAN+rVV10, and by up to 2 eV, with a change of sign. It moved 78 plain overlayers' shifts by a mean 4%, and seven of those by 0.05 to 0.5 eV."}], "members": [{"member": "1.3 per nm², or 1/8 for each (1×1) cell of the unreconstructed face", "r²SCAN+rVV10": 1.9, "RPBE": 1.86, "rev-vdW-DF2": 1.75}, {"member": "2.6 per nm², or 1/4 for each (1×1) cell of the unreconstructed face", "note": "Its own record lists a doubt.", "r²SCAN+rVV10": 3.22, "RPBE": 3.14, "rev-vdW-DF2": 2.95}, {"member": "5.2 per nm², or 1/2 for each (1×1) cell of the unreconstructed face", "note": "Its own record lists a doubt.", "r²SCAN+rVV10": 2.76, "RPBE": 2.72, "rev-vdW-DF2": 2.5}, {"member": "7.7 per nm², or 3/4 for each (1×1) cell of the unreconstructed face", "note": "Its own record lists a doubt.", "r²SCAN+rVV10": 2.73, "RPBE": 2.61, "rev-vdW-DF2": 2.44}, {"member": "10.3 per nm², or 1 for each (1×1) cell of the unreconstructed face", "note": "Its own record lists a doubt.", "r²SCAN+rVV10": 3.05, "RPBE": 2.91, "rev-vdW-DF2": 2.74}], "agreement": {"margin": 0.03, "all methods": {"on_each_member's_sign": {"agree": 5, "disagree": 0}, "on_each_pair's_order": {"agree": 9, "disagree": 0, "too_close_to_tell": 1}}, "RPBE against r²SCAN+rVV10": {"on_each_member's_sign": {"agree": 5, "disagree": 0}, "on_each_pair's_order": {"agree": 9, "disagree": 0, "too_close_to_tell": 1}, "mean_difference": -0.084, "mean_absolute_difference_as_percent_of_the_mean_size": 3.1, "mean_absolute_difference_in_changes_between_members_as_percent_of_their_mean_size": 9.5}, "rev-vdW-DF2 against r²SCAN+rVV10": {"on_each_member's_sign": {"agree": 5, "disagree": 0}, "on_each_pair's_order": {"agree": 9, "disagree": 0, "too_close_to_tell": 1}, "mean_difference": -0.256, "mean_absolute_difference_as_percent_of_the_mean_size": 9.4, "mean_absolute_difference_in_changes_between_members_as_percent_of_their_mean_size": 11.8}}}, {"quantity": "the energy to take off NbF(g), in eV", "methods_and_checks": ["r²SCAN+rVV10. Each value is one local removal from the lowest structure that a search found, with ligands from within 5 Å. What stays behind was only relaxed, so a value is an upper bound, and can jump by several eV between members with the atom that was within reach and how well its hole heals. All the methods share those structures, so their agreement doesn't make such a jump a trend in etching. None has been checked against a measurement. RPBE and rev-vdW-DF2 are single points on the r²SCAN+rVV10 structures and lattice, and of those only rev-vdW-DF2 has dispersion. The cell keeps the untreated lattice, so a modified layer can be strained. Energies have no zero-point, thermal or spin–orbit terms, and none is a barrier."], "members": [{"member": "1.3 per nm², or 1/8 for each (1×1) cell of the unreconstructed face", "note": "Bonds cut: 5 Nb–N and 1 Nb–F. It had none of its 1 ligand, and took 1 from other atoms.", "r²SCAN+rVV10": 7.64, "RPBE": 6.48, "rev-vdW-DF2": 8.0}, {"member": "2.6 per nm², or 1/4 for each (1×1) cell of the unreconstructed face", "note": "Bonds cut: 5 Nb–N. It had 1 of its 1 ligand already. Its own record lists a doubt.", "r²SCAN+rVV10": 7.73, "RPBE": 6.5, "rev-vdW-DF2": 8.14}], "agreement": {"margin": 0.03, "all methods": {"on_each_member's_sign": {"agree": 2, "disagree": 0}, "on_each_pair's_order": {"agree": 0, "disagree": 0, "too_close_to_tell": 1}}, "RPBE against r²SCAN+rVV10": {"on_each_member's_sign": {"agree": 2, "disagree": 0}, "on_each_pair's_order": {"agree": 0, "disagree": 0, "too_close_to_tell": 1}, "mean_difference": -1.19, "mean_absolute_difference_as_percent_of_the_mean_size": 15.5, "mean_absolute_difference_in_changes_between_members_as_percent_of_their_mean_size": 77.8}, "rev-vdW-DF2 against r²SCAN+rVV10": {"on_each_member's_sign": {"agree": 2, "disagree": 0}, "on_each_pair's_order": {"agree": 1, "disagree": 0}, "mean_difference": 0.385, "mean_absolute_difference_as_percent_of_the_mean_size": 5.0, "mean_absolute_difference_in_changes_between_members_as_percent_of_their_mean_size": 55.6}}}, {"quantity": "the energy to take off NbF₅(g), in eV", "methods_and_checks": ["r²SCAN+rVV10. Each value is one local removal from the lowest structure that a search found, with ligands from within 5 Å. What stays behind was only relaxed, so a value is an upper bound, and can jump by several eV between members with the atom that was within reach and how well its hole heals. All the methods share those structures, so their agreement doesn't make such a jump a trend in etching. None has been checked against a measurement. RPBE and rev-vdW-DF2 are single points on the r²SCAN+rVV10 structures and lattice, and of those only rev-vdW-DF2 has dispersion. The cell keeps the untreated lattice, so a modified layer can be strained. Energies have no zero-point, thermal or spin–orbit terms, and none is a barrier."], "members": [{"member": "2.6 per nm², or 1/4 for each (1×1) cell of the unreconstructed face", "note": "Bonds cut: 5 Nb–N and 4 Nb–F. It had 1 of its 5 ligands, and took 4 from other atoms. Its own record lists a doubt.", "r²SCAN+rVV10": 4.73, "RPBE": 2.44, "rev-vdW-DF2": 4.28}, {"member": "5.2 per nm², or 1/2 for each (1×1) cell of the unreconstructed face", "note": "Bonds cut: 1 Nb–N and 3 Nb–F. It had 5 of its 5 ligands already. Its own record lists a doubt.", "r²SCAN+rVV10": 3.96, "RPBE": 1.85, "rev-vdW-DF2": 3.37}, {"member": "7.7 per nm², or 3/4 for each (1×1) cell of the unreconstructed face", "note": "Bonds cut: 2 Nb–N and 7 Nb–F. It had 3 of its 5 ligands, and took 2 from other atoms. Its own record lists a doubt.", "r²SCAN+rVV10": 5.77, "RPBE": 2.61, "rev-vdW-DF2": 4.99}, {"member": "10.3 per nm², or 1 for each (1×1) cell of the unreconstructed face", "note": "Bonds cut: 2 Nb–N and 9 Nb–F. It had 3 of its 5 ligands, and took 2 from other atoms. Its own record lists a doubt.", "r²SCAN+rVV10": 5.38, "RPBE": 1.68, "rev-vdW-DF2": 4.42}], "agreement": {"margin": 0.03, "all methods": {"on_each_member's_sign": {"agree": 4, "disagree": 0}, "on_each_pair's_order": {"agree": 4, "disagree": 2}}, "RPBE against r²SCAN+rVV10": {"on_each_member's_sign": {"agree": 4, "disagree": 0}, "on_each_pair's_order": {"agree": 4, "disagree": 2}, "mean_difference": -2.81, "mean_absolute_difference_as_percent_of_the_mean_size": 56.8, "mean_absolute_difference_in_changes_between_members_as_percent_of_their_mean_size": 92.8}, "rev-vdW-DF2 against r²SCAN+rVV10": {"on_each_member's_sign": {"agree": 4, "disagree": 0}, "on_each_pair's_order": {"agree": 6, "disagree": 0}, "mean_difference": -0.695, "mean_absolute_difference_as_percent_of_the_mean_size": 14.0, "mean_absolute_difference_in_changes_between_members_as_percent_of_their_mean_size": 28.3}}}, {"quantity": "the energy to take off NF₃(g), in eV", "methods_and_checks": ["r²SCAN+rVV10. Each value is one local removal from the lowest structure that a search found, with ligands from within 5 Å. What stays behind was only relaxed, so a value is an upper bound, and can jump by several eV between members with the atom that was within reach and how well its hole heals. All the methods share those structures, so their agreement doesn't make such a jump a trend in etching. None has been checked against a measurement. RPBE and rev-vdW-DF2 are single points on the r²SCAN+rVV10 structures and lattice, and of those only rev-vdW-DF2 has dispersion. The cell keeps the untreated lattice, so a modified layer can be strained. Energies have no zero-point, thermal or spin–orbit terms, and none is a barrier."], "members": [{"member": "2.6 per nm², or 1/4 for each (1×1) cell of the unreconstructed face", "note": "Bonds cut: 5 Nb–N and 3 Nb–F. It had none of its 3 ligands, and took 3 from other atoms. Its own record lists a doubt.", "r²SCAN+rVV10": 14.05, "RPBE": 11.79, "rev-vdW-DF2": 13.11}, {"member": "5.2 per nm², or 1/2 for each (1×1) cell of the unreconstructed face", "note": "Bonds cut: 5 Nb–N and 5 Nb–F. It had none of its 3 ligands, and took 3 from other atoms. Its own record lists a doubt.", "r²SCAN+rVV10": 14.42, "RPBE": 12.74, "rev-vdW-DF2": 13.52}, {"member": "7.7 per nm², or 3/4 for each (1×1) cell of the unreconstructed face", "note": "Bonds cut: 5 Nb–N and 6 Nb–F. It had none of its 3 ligands, and took 3 from other atoms. Its own record lists a doubt.", "r²SCAN+rVV10": 14.78, "RPBE": 11.9, "rev-vdW-DF2": 13.72}, {"member": "10.3 per nm², or 1 for each (1×1) cell of the unreconstructed face", "note": "Bonds cut: 8 Nb–F and 4 Nb–N. It had none of its 3 ligands, and took 3 from other atoms. Its own record lists a doubt.", "r²SCAN+rVV10": 14.62, "RPBE": 11.32, "rev-vdW-DF2": 13.56}], "agreement": {"margin": 0.03, "all methods": {"on_each_member's_sign": {"agree": 4, "disagree": 0}, "on_each_pair's_order": {"agree": 3, "disagree": 3}}, "RPBE against r²SCAN+rVV10": {"on_each_member's_sign": {"agree": 4, "disagree": 0}, "on_each_pair's_order": {"agree": 3, "disagree": 3}, "mean_difference": -2.53, "mean_absolute_difference_as_percent_of_the_mean_size": 17.5, "mean_absolute_difference_in_changes_between_members_as_percent_of_their_mean_size": 229.3}, "rev-vdW-DF2 against r²SCAN+rVV10": {"on_each_member's_sign": {"agree": 4, "disagree": 0}, "on_each_pair's_order": {"agree": 6, "disagree": 0}, "mean_difference": -0.99, "mean_absolute_difference_as_percent_of_the_mean_size": 6.8, "mean_absolute_difference_in_changes_between_members_as_percent_of_their_mean_size": 25.1}}}, {"quantity": "the energy to take off Nb(g), in eV", "methods_and_checks": ["r²SCAN+rVV10. Each value is one local removal from the lowest structure that a search found, with ligands from within 5 Å. What stays behind was only relaxed, so a value is an upper bound, and can jump by several eV between members with the atom that was within reach and how well its hole heals. All the methods share those structures, so their agreement doesn't make such a jump a trend in etching. None has been checked against a measurement. RPBE and rev-vdW-DF2 are single points on the r²SCAN+rVV10 structures and lattice, and of those only rev-vdW-DF2 has dispersion. The cell keeps the untreated lattice, so a modified layer can be strained. Energies have no zero-point, thermal or spin–orbit terms, and none is a barrier."], "members": [{"member": "7.7 per nm², or 3/4 for each (1×1) cell of the unreconstructed face", "note": "Bonds cut: 3 Nb–N and 2 Nb–F. Its own record lists a doubt.", "r²SCAN+rVV10": 9.37, "RPBE": 8.78, "rev-vdW-DF2": 9.93}, {"member": "10.3 per nm², or 1 for each (1×1) cell of the unreconstructed face", "note": "Bonds cut: 1 Nb–N, 1 Nb–Nb and 3 Nb–F. Its own record lists a doubt.", "r²SCAN+rVV10": 8.62, "RPBE": 7.78, "rev-vdW-DF2": 9.07}], "agreement": {"margin": 0.03, "all methods": {"on_each_member's_sign": {"agree": 2, "disagree": 0}, "on_each_pair's_order": {"agree": 1, "disagree": 0}}, "RPBE against r²SCAN+rVV10": {"on_each_member's_sign": {"agree": 2, "disagree": 0}, "on_each_pair's_order": {"agree": 1, "disagree": 0}, "mean_difference": -0.715, "mean_absolute_difference_as_percent_of_the_mean_size": 7.9, "mean_absolute_difference_in_changes_between_members_as_percent_of_their_mean_size": 33.3}, "rev-vdW-DF2 against r²SCAN+rVV10": {"on_each_member's_sign": {"agree": 2, "disagree": 0}, "on_each_pair's_order": {"agree": 1, "disagree": 0}, "mean_difference": 0.505, "mean_absolute_difference_as_percent_of_the_mean_size": 5.6, "mean_absolute_difference_in_changes_between_members_as_percent_of_their_mean_size": 14.7}}}]}